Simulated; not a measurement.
{"material": "P6₃/mcm Zr₅Al₃C(0001) on P-62m CaAgAs(10-10)", "family": "metals on semiconductors and insulators", "design": {"substrate": "CaAgAs", "film": "Zr5Al3C", "fit": 1}, "method": "One abrupt interface between two stoichiometric slabs in vacuum, at 0 K, with the film strained to the substrate. Indices are on the axes of each space group's standard setting. Each crystal was relaxed beforehand in r²SCAN+rVV10 in VASP. The learned potential PET-MAD ranked its faces and endings, and with D3 chose the arrangement, and but for magnetic metals and some other magnets set the film's thinning and inner displacements and each slab's far face, which DFT holds as they are. r²SCAN+rVV10 in our DFT code (PAW, 480 eV, dipole correction) relaxed up to 6 Å on each side of the interface, and the same atoms of each slab alone, for up to three pairs of endings. The values are those of the pair with the highest work of separation less the cost of its two cuts, which is the potential's less what the bare slabs gain in DFT. That pair's bare film is then compared, by its shape, with a table, made once beforehand, of the substrates that this library's calculations relaxed for the same cut of its face. Here the most like of them lies clearly above the lowest in a cell that tiles this one, of those with no more paired anions. So the film is also started from that lowest slab, strained to fit, and relaxed and run in the same way as the search's. It ends 0.42 J/m² lower, so the work of separation, the film's bare levels and the dipole are that film's. Band edges are those of the unstrained bulk crystals in HSE06, plus any spin–orbit shift, lined up by the atoms' potentials in each slab's middle, and followed to the interface along any field there. The spin–orbit shifts of CaAgAs are HSE06's own, on that build. They're how far the whole zone's edges move, against the mean potential, when the coupling is turned on.", "check_against_measurements": {"summary": "The barriers were compared with published measurements on 249 pairs, whatever face was measured and with a pair's two barriers related by its measured gap, and were 0.45 eV off for electrons and 0.53 for holes (root mean square), with the largest misses on wide gaps. Their differences between two substrates under one metal beat predicting none, though for electrons only narrowly without the gaps of over 5 eV, but those between two metals on one substrate didn't: they were 0.44 eV off against 0.38, though 70% of those measured at 0.2 eV or more had the right sign. The works were compared with those of 62 pairs, mostly from liquid drops on ceramics or glass and then raised by 28% (the median by which the solid metals' calculated surface energies exceed their liquids' measured surface tensions), and were 0.76 J/m² too high on average, most of all on nitrides, SiC and diamond, and their differences were worse than predicting none (1.04 against 0.54 J/m²). The dipole is unchecked. Where two metals' barriers were calculated to differ by 0.65 eV or more, the measured difference was typically a third of that, so a ranking of metals is the calculation's, and may not hold in real contacts. The 25 electron barriers that were calculated at 0.6 eV or less, with 1.5 eV or more for holes, were 0.5 eV too low on average. About a fifth of the library was added after this comparison: most of its magnets, ordered alloys and semimetals, every crystal of over 24 atoms, and those with Pr, Nd or a noble gas. Eleven electron barriers with those metals, seven of them Cr's, were then 0.77 eV off, or 0.43 without Cr on BN, which was 2.2 eV too low. Three more were stopped unfinished.", "properties": {"electron barrier": {"bar": "missed, with an error in a change of substrate of 0.63 eV, against a bar of 0.40 and 1.31 for predicting no change", "least_change_taken_as_resolved": "0.65 eV"}, "hole barrier": {"bar": "missed, with an error in a change of substrate of 0.80 eV, against a bar of 0.40 and 1.71 for predicting no change", "least_change_taken_as_resolved": "0.8 eV"}}, "failed": {"a barrier's change between two metals on one substrate": "an error of 0.44 eV, against a bar of 0.40 and 0.38 for predicting no change", "work of separation": "an error in a change of 1.04 J/m², against a bar of 0.45 and 0.54 for predicting no change"}}, "known_limit": "Against measurements of liquid metals on crystals with a gap, this method's works of separation did worse than predicting no change. They are those of ideal, clean faces, and can be many times the measured ones, above all on diamond, SiC and nitrides.", "warnings": ["Nothing tests how far the two crystals would react in time, or whether this interface could be grown. Other faces, endings or oxygen contents can give very different values."], "caution": "Some of these results are doubtful; see the notes after them.", "substrate": {"formula": "CaAgAs", "space_group": "P-62m", "lattice_lengths_A": [7.18, 7.18, 4.264], "face": "(10-10)", "cells_in_the_ending": 1, "outer_planes_before_relaxing": "CaAgAs, Ag at 1.6 Å, As at 2.1 Å, Ca at 2.6 Å", "on_the_relaxed_bare_face": "each element's outermost atom lies at a depth of 0.0 Å for As, 0.1 Å for Ca and 0.3 Å for Ag", "hse06_gap_eV": 0.06, "r2scan_rvv10_gap_without_spin_orbit_coupling_eV": 0.1, "spin_orbit_coupling_included": true, "bare_ionisation_energy_eV": 3.26, "bare_electron_affinity_eV": 3.2}, "film": {"formula": "Zr5Al3C", "space_group": "P6_3/mcm", "lattice_lengths_A": [8.297, 8.297, 5.617], "face": "(0001)", "cells_in_the_ending": 1, "outer_planes_before_relaxing": "Zr₂C, Zr₃Al₃ at 1.4 Å, Zr₂C at 2.8 Å", "on_the_relaxed_bare_face": "each element's outermost atom lies at a depth of 0.0 Å for Zr, 0.4 Å for C and 1.2 Å for Al", "note": "The lattice lengths are the unstrained crystal's, and the bare levels the strained film's.", "bare_work_function_eV": 3.24}, "fit": "1 cell of Zr₅Al₃C(0001) on 2 of CaAgAs(10-10), with [2-1-10] along [1-213], in 61.2 Å² and 117 atoms; the film is strained by +2.8% and −0.1% in the plane and −1.6% along its normal", "values": {"electron_barrier_eV": 0.13, "hole_barrier_eV": -0.07, "work_of_separation_J_per_m2": 2.18, "shortest_distance_across_A": 2.31, "interface_dipole_eV": -0.09}, "standard_errors": {"electron_barrier_eV": 0.23, "hole_barrier_eV": 0.23, "work_of_separation_J_per_m2": 0.2, "shortest_distance_across_A": 0.14, "interface_dipole_eV": 0.42}, "definitions": {"electron_barrier_eV": "The substrate's conduction edge less the Fermi level.", "hole_barrier_eV": "The Fermi level less the substrate's valence edge.", "work_of_separation_J_per_m2": "The energy to part the interface into two relaxed slabs, with the film still strained.", "shortest_distance_across_A": "The shortest distance between an atom of the substrate and one of the film.", "interface_dipole_eV": "How far joining raises the film's levels against the substrate's, from where a common vacuum level puts them.", "standard_errors": "Rough allowances for tied endings or joined cells, a field in a slab, charge in r²SCAN's bands or a semimetal's gap on the k-mesh. They aren't statistical, and leave out the method's own error."}, "search": ["the learned potential PET-MAD, with D3's dispersion, relaxed 72 placings of 6 pairs of endings, and has a work of separation of 2.70 J/m² for this one, against its own bare slabs", "CaAgAs ends, before relaxing and in one cell of its face, in CaAgAs, Ag at 1.6 Å, As at 2.1 Å, Ca at 2.6 Å", "Zr₅Al₃C ends, before relaxing and in one cell of its face, in Zr₂C, Zr₃Al₃ at 1.4 Å, Zr₂C at 2.8 Å"], "other_endings": ["with CaAgAs ending in Ag, As at 0.5 Å, Ca at 1.0 Å, Ca at 2.1 Å and Zr₅Al₃C ending in Zr₃Al₃, Zr₂C at 1.4 Å, Zr₃Al₃ at 2.8 Å, the search's own cells rank 0.02 J/m² behind in the same DFT, and that pair was taken no further", "with CaAgAs ending in Ag, As at 0.5 Å, Ca at 1.0 Å, Ca at 2.1 Å, the search's own cells rank 0.06 J/m² behind in the same DFT, and that pair was taken no further", "another pair of endings ties with the first, in this ranking or in the potential's alone, so its values could have come first"], "bonding": "shortest distance across 2.31 Å (C–Ag, the film's atom first); contacts within 1.17 times their covalent radii and 0.7 Å of both atoms' shortest: C–Ag 1.6 per nm² at 2.31 Å, C–Ca 3.3 per nm² at 2.45–2.56 Å, Zr–As 9.8 per nm² at 2.67–3.05 Å, Al–As 1.6 per nm² at 2.69 Å, Zr–Ag 8.2 per nm² at 2.77–3.36 Å, Al–Ag 3.3 per nm² at 2.90–2.94 Å", "structure": {"cell_A": [[4.264, 7.18, 0.0], [-4.264, 7.18, 0.0], [0.0, 0.0, 50.4]], "symbols": "Ag As Ca Ca As Ag Ca Ag As Ag As Ca Ca As Ag Ca Ag As Ag As Ca Ca As Ag Ca Ag As Ag As Ca Ca As Ag Ca Ag As Ag As Ca Ca As Ag Ca Ag As Ag As Ca Ca As Ag Ca Ag As Ag As Ca Ca As Ag Ca Ag As Ag As Ca Ca As Ag Ca Ag As Zr Zr Zr Al Al Al Zr Zr C Zr Zr Zr Al Al Al Zr Zr C Zr Zr Zr Al Al Al Zr Zr C Zr Zr Zr Al Al Al Zr Zr C Zr Zr Zr Al Al Al Zr Zr C", "substrate_atoms": 72, "positions_from_the_learned_potential_A": [[-2.14, 8.41, 6.71], [2.13, 3.75, 6.94], [0.0, 5.64, 7.31], [-0.0, 2.27, 8.54], [2.13, 7.16, 8.99], [2.13, 4.5, 9.54], [-0.0, 6.58, 11.04], [-2.13, 9.0, 11.06], [-0.0, 3.61, 11.12], [2.13, 4.49, 12.59], [-2.13, 7.18, 13.11], [0.0, 2.1, 13.62], [0.0, 5.69, 14.69], [-2.13, 10.77, 15.19], [-2.13, 8.08, 15.71], [-0.0, 2.97, 17.26], [2.13, 5.39, 17.26], [0.0, 7.18, 17.26], [-2.13, 8.08, 18.81], [2.13, 3.59, 19.33], [-0.0, 5.69, 19.83], [0.0, 2.1, 20.91], [2.13, 7.18, 21.41], [2.13, 4.49, 21.93], [0.0, 6.56, 23.48], [-2.13, 8.98, 23.48], [0.0, 3.59, 23.48], [2.13, 4.49, 25.03], [-2.11, 7.15, 25.6], [0.04, 2.1, 26.07], [-0.05, 5.52, 27.28], [-2.02, 10.85, 27.59], [-2.11, 8.08, 28.13], [3.19, 8.65, 29.85], [1.3, 2.99, 29.89], [0.17, 13.18, 30.31], [2.13, 8.41, 6.71], [-2.13, 3.75, 6.94], [0.0, 12.82, 7.31], [-0.0, 9.45, 8.54], [-2.13, 7.16, 8.99], [-2.14, 4.5, 9.54], [-0.0, 13.76, 11.04], [2.13, 9.0, 11.06], [-0.0, 10.79, 11.12], [-2.13, 4.49, 12.59], [2.13, 7.18, 13.11], [-0.0, 9.28, 13.62], [0.0, 12.88, 14.69], [2.13, 10.77, 15.19], [2.13, 8.08, 15.71], [-0.0, 10.15, 17.26], [-2.13, 5.39, 17.26], [0.0, 14.36, 17.26], [2.13, 8.08, 18.81], [-2.13, 3.59, 19.33], [-0.0, 12.88, 19.83], [0.0, 9.28, 20.91], [-2.13, 7.18, 21.41], [-2.13, 4.49, 21.93], [0.0, 13.74, 23.48], [2.13, 8.98, 23.48], [-0.0, 10.77, 23.48], [-2.13, 4.49, 25.03], [2.17, 7.12, 25.47], [-0.07, 9.35, 25.94], [0.09, 12.88, 27.24], [2.18, 10.66, 27.63], [1.56, 7.93, 27.78], [0.15, 10.26, 29.67], [-1.15, 4.66, 30.24], [0.27, 7.26, 29.93], [1.01, 8.48, 43.53], [1.01, 11.8, 43.53], [-0.32, 2.95, 43.52], [-0.58, 5.83, 43.6], [3.68, 7.26, 43.6], [-1.38, 10.13, 43.69], [1.97, 5.32, 42.5], [-2.3, 7.76, 42.5], [1.99, 10.13, 42.43], [-1.36, 4.56, 40.9], [2.91, 8.53, 40.9], [0.08, 10.13, 40.91], [0.21, 7.2, 41.02], [0.22, 13.07, 41.02], [1.17, 2.95, 40.98], [-2.3, 7.73, 39.52], [1.97, 5.35, 39.54], [1.97, 10.13, 39.56], [1.02, 8.52, 38.17], [1.03, 11.75, 38.17], [-0.4, 2.95, 38.17], [-0.56, 5.83, 38.17], [3.68, 7.25, 38.16], [-1.42, 10.15, 38.17], [1.97, 5.34, 36.77], [-2.3, 7.74, 36.8], [1.97, 10.13, 36.79], [-1.35, 4.57, 35.4], [2.91, 8.51, 35.4], [0.05, 10.14, 35.38], [0.24, 7.24, 35.36], [0.25, 13.04, 35.35], [1.1, 2.95, 35.4], [-2.27, 7.79, 33.98], [1.99, 5.32, 34.0], [1.96, 10.11, 34.09], [1.04, 8.52, 32.61], [1.07, 11.76, 32.65], [-0.35, 2.98, 32.67], [-0.52, 5.88, 32.8], [3.74, 7.21, 32.7], [-1.49, 10.17, 32.55], [1.91, 5.42, 31.04], [-2.19, 7.67, 31.09], [2.04, 10.14, 31.45]], "relaxed_positions_A": [[-2.14, 8.41, 6.71], [2.13, 3.75, 6.94], [0.0, 5.64, 7.31], [-0.0, 2.27, 8.54], [2.13, 7.16, 8.99], [2.13, 4.5, 9.54], [-0.0, 6.58, 11.04], [-2.13, 9.0, 11.06], [-0.0, 3.61, 11.12], [2.13, 4.49, 12.59], [-2.13, 7.18, 13.11], [0.0, 2.1, 13.62], [0.0, 5.69, 14.69], [-2.13, 10.77, 15.19], [-2.13, 8.08, 15.71], [0.0, 2.97, 17.26], [2.13, 5.39, 17.26], [0.0, 7.18, 17.26], [-2.13, 8.08, 18.81], [2.13, 3.59, 19.33], [0.0, 5.69, 19.83], [0.0, 2.1, 20.91], [2.13, 7.18, 21.41], [2.13, 4.49, 21.93], [0.0, 6.56, 23.48], [-2.13, 8.98, 23.48], [0.0, 3.59, 23.48], [2.13, 4.49, 25.03], [-2.11, 7.16, 25.6], [0.03, 2.12, 26.06], [-0.05, 5.54, 27.38], [-2.05, 10.83, 27.58], [-2.16, 8.11, 28.15], [3.2, 8.67, 29.91], [1.36, 2.96, 29.98], [0.1, 13.2, 30.43], [2.13, 8.41, 6.71], [-2.13, 3.75, 6.94], [0.0, 12.82, 7.31], [-0.0, 9.45, 8.54], [-2.13, 7.16, 8.99], [-2.14, 4.5, 9.54], [-0.0, 13.76, 11.04], [2.13, 9.0, 11.06], [-0.0, 10.79, 11.12], [-2.13, 4.49, 12.59], [2.13, 7.18, 13.11], [0.0, 9.28, 13.62], [0.0, 12.88, 14.69], [2.13, 10.77, 15.19], [2.13, 8.08, 15.71], [0.0, 10.15, 17.26], [-2.13, 5.39, 17.26], [0.0, 14.36, 17.26], [2.13, 8.08, 18.81], [-2.13, 3.59, 19.33], [0.0, 12.88, 19.83], [0.0, 9.28, 20.91], [-2.13, 7.18, 21.41], [-2.13, 4.49, 21.93], [0.0, 13.74, 23.48], [2.13, 8.98, 23.48], [0.0, 10.77, 23.48], [-2.13, 4.49, 25.03], [2.17, 7.13, 25.47], [-0.09, 9.36, 25.94], [0.07, 12.9, 27.28], [2.16, 10.68, 27.59], [1.63, 8.01, 27.76], [0.18, 10.32, 29.68], [-1.06, 4.61, 30.41], [0.36, 7.38, 29.92], [1.0, 8.46, 43.68], [1.0, 11.78, 43.68], [-0.33, 2.93, 43.67], [-0.59, 5.81, 43.75], [3.67, 7.24, 43.75], [-1.4, 10.12, 43.84], [1.96, 5.3, 42.65], [-2.31, 7.74, 42.65], [1.97, 10.12, 42.58], [-1.37, 4.54, 41.05], [2.89, 8.51, 41.05], [0.07, 10.12, 41.06], [0.2, 7.18, 41.17], [0.2, 13.05, 41.17], [1.16, 2.93, 41.14], [-2.31, 7.71, 39.67], [1.95, 5.33, 39.69], [1.95, 10.11, 39.71], [1.0, 8.5, 38.32], [1.02, 11.73, 38.32], [-0.41, 2.93, 38.32], [-0.58, 5.81, 38.32], [3.66, 7.23, 38.32], [-1.44, 10.13, 38.32], [1.95, 5.33, 36.93], [-2.31, 7.72, 36.95], [1.95, 10.11, 36.94], [-1.39, 4.56, 35.56], [2.87, 8.51, 35.54], [0.07, 10.12, 35.51], [0.21, 7.2, 35.44], [0.21, 13.03, 35.46], [1.02, 2.92, 35.57], [-2.34, 7.85, 34.06], [1.99, 5.21, 34.09], [1.94, 10.09, 34.19], [1.02, 8.53, 32.67], [1.05, 11.73, 32.77], [-0.42, 2.98, 32.83], [-0.55, 5.88, 33.0], [3.71, 7.16, 32.78], [-1.53, 10.13, 32.53], [1.82, 5.44, 31.12], [-2.09, 7.56, 31.1], [2.0, 10.13, 31.48]], "largest_force_eV_per_A": 0.067}, "notes_on_the_results": {"warnings": ["The Fermi level has reached r²SCAN's own valence band, whose carriers hold it back, so the barriers are less sure. The edges are read just behind the relaxed atoms.", "A negative barrier's size isn't reliable, since the edges were corrected after the charge had settled, and the k-mesh misses the band's extremum. It means that there is little or no barrier, and that the other is about the gap.", "The joined cell has rearranged, moving an atom of Ag in CaAgAs by 2.6 Å, and another search could end elsewhere.", "Alone, the slab of Zr₅Al₃C has rearranged, moving an atom of C by 2.5 Å. Its bare levels are that slab's, and the work is measured against it.", "The joined cell is the search's own, and wasn't started again from the lower bare film, so it may not be the lowest. A lower one would have a higher work, and could have another line-up and dipole.", "The comparison with measurements had each search's own bare slabs and joined cell, so it doesn't test a work that is found this way.", "The comparison with measurements had no search of the whole zone, and took every spin–orbit shift from r²SCAN, so it doesn't test how the edges of CaAgAs are found here."]}, "run_times": ["structure search with the learned potential PET-MAD and D3 (117 atoms): 301 s on 16 vCPUs (AMD EPYC).", "r²SCAN+rVV10 potentials and edges of a bulk crystal in our DFT code (9 atoms): 6 s on 16 vCPUs (AMD EPYC).", "HSE06 band edges of a bulk crystal in our DFT code (9 atoms): 12 s on 16 vCPUs (AMD EPYC).", "r²SCAN+rVV10 relaxation of a slab in our DFT code, 7 runs (45 to 117 atoms): 42 to 414 s each on 16 vCPUs (AMD EPYC).", "r²SCAN+rVV10 single point of a slab in our DFT code, 7 runs (45 to 117 atoms): 24 to 414 s each on 16 vCPUs (AMD EPYC, Intel Xeon).", "r²SCAN+rVV10 relaxation of the film that starts from the table's slab in our DFT code (45 atoms): 96 s on 16 vCPUs (Intel Xeon).", "r²SCAN+rVV10 single point of the film that starts from the table's slab in our DFT code (45 atoms): 32 s on 16 vCPUs (Intel Xeon).", "HSE06 band edges of CaAgAs, at listed points and over the zone, in our DFT code (9 atoms): 65 s on 16 vCPUs (Intel Xeon).", "HSE06 band edges of CaAgAs over the zone, without and with spin–orbit coupling, each started from r²SCAN, in our DFT code (9 atoms): 1,268 s on 16 vCPUs (Intel Xeon)."]}